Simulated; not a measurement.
{"series": "Adsorption of EtOH on bare Al₂O₃", "what_changes": "its form and face", "about": "These values are gathered from the members' own records, and the series may have further members that aren't given here. A pair of members is compared in the methods that have both. The methods disagree on it if two put it in opposite orders, each by more than any stated margin, and it's otherwise too close to tell if one is within that margin. Signs are counted likewise. A percentage is null where the mean size is within the margin. Agreement between methods doesn't show that they're right.", "quantities": [{"quantity": "adsorption energy, in eV", "methods_and_checks": ["Plane-wave PAW DFT, with one adsorbate in a periodic slab's cell. A learned potential proposed the poses, r²SCAN+rVV10 relaxed the best, and the other functionals took its lowest structure, which they relaxed again on metals and left as it was elsewhere, so another form may be lower in them. Each value is for the lowest structure found in which the adsorbate stays whole, counted from the clean slab and the free adsorbate, and is negative for binding. A member that reacted in every start, or in effect in its lowest structure, is missing. Reactions weren't searched for and no barrier was calculated, so a member with no remark on a lower product may be only metastable too. Members can also differ in their cell, as each one's coverage shows, and unlike surfaces in their slab's thickness and in how fully they're ended."], "members": [{"member": "bare α-Al₂O₃(0001)", "note": "0.7 per nm²; O bonded to the surface's Al at 1.90 Å", "r²SCAN+rVV10": -1.76, "rev-vdW-DF2": -1.59, "RPBE-D3": -1.53, "HSE06-D3": -1.76, "ωB97M-V": -1.76}, {"member": "bare α-Al₂O₃(1-102)", "note": "0.8 per nm²; O bonded to the surface's Al at 1.91 Å, hydrogen-bonded", "r²SCAN+rVV10": -1.94, "rev-vdW-DF2": -1.76, "RPBE-D3": -1.66, "HSE06-D3": -1.9, "ωB97M-V": -1.93}, {"member": "bare amorphous Al₂O₃", "note": "0.9 per nm²; O bonded to the surface's Al at 1.91 Å; the search also met a lower product of a reaction, at -2.26 eV in r²SCAN+rVV10; its class is unchecked against measurements. ", "r²SCAN+rVV10": -1.58, "rev-vdW-DF2": -1.43, "RPBE-D3": -1.35, "HSE06-D3": -1.53, "ωB97M-V": -1.56}], "agreement": {"margin": 0.05, "all methods": {"on_each_member's_sign": {"agree": 3, "disagree": 0}, "on_each_pair's_order": {"agree": 3, "disagree": 0}}, "rev-vdW-DF2 against r²SCAN+rVV10": {"on_each_member's_sign": {"agree": 3, "disagree": 0}, "on_each_pair's_order": {"agree": 3, "disagree": 0}, "mean_difference": 0.167, "mean_absolute_difference_as_percent_of_the_mean_size": 9.5, "mean_absolute_difference_in_changes_between_members_as_percent_of_their_mean_size": 8.3}, "RPBE-D3 against r²SCAN+rVV10": {"on_each_member's_sign": {"agree": 3, "disagree": 0}, "on_each_pair's_order": {"agree": 3, "disagree": 0}, "mean_difference": 0.247, "mean_absolute_difference_as_percent_of_the_mean_size": 14.0, "mean_absolute_difference_in_changes_between_members_as_percent_of_their_mean_size": 13.9}, "HSE06-D3 against r²SCAN+rVV10": {"on_each_member's_sign": {"agree": 3, "disagree": 0}, "on_each_pair's_order": {"agree": 3, "disagree": 0}, "mean_difference": 0.03, "mean_absolute_difference_as_percent_of_the_mean_size": 1.7, "mean_absolute_difference_in_changes_between_members_as_percent_of_their_mean_size": 13.9}, "ωB97M-V against r²SCAN+rVV10": {"on_each_member's_sign": {"agree": 3, "disagree": 0}, "on_each_pair's_order": {"agree": 3, "disagree": 0}, "mean_difference": 0.01, "mean_absolute_difference_as_percent_of_the_mean_size": 0.6, "mean_absolute_difference_in_changes_between_members_as_percent_of_their_mean_size": 5.6}}}]}